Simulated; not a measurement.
{"series": "Ordered monolayers: R = ethyl; bare anatase TiO₂(101); 2.58 molecules per nm²", "what_changes": "the head", "about": "These values are gathered from the members' own records, and the series may have further members that aren't given here. A pair of members is compared in the methods that have both. The methods disagree on it if two put it in opposite orders, each by more than any stated margin, and it's otherwise too close to tell if one is within that margin. Signs are counted likewise. A percentage is null where the mean size is within the margin. Agreement between methods doesn't show that they're right.", "quantities": [{"quantity": "the energy of the equation, per molecule, in eV", "methods_and_checks": ["Plane-wave PAW DFT in VASP 6.6.1, at 0 K with no vibrations. rev-vdW-DF2 relaxed the structures, and r²SCAN+rVV10, optB88-vdW and BEEF-vdW are single points on those. These calculations missed our marks against measured monolayers, as their changes of work function are off by 69 to 87%, mostly too negative, and their energies are unchecked. A second, harder search of 55 random layers found a packing over 0.1 eV lower for 3 of them, by up to 0.3 eV (16%). It moved their changes of work function, which depend strongly on the packing, by about 0.14 eV (12%) on average, and by up to 1.6 eV."], "members": [{"member": "R–COOH → RCOO* + H*", "rev-vdW-DF2": -1.38, "r²SCAN+rVV10": -1.6, "optB88-vdW": -1.58, "BEEF-vdW": -0.97}, {"member": "R–PO(OH)₂ → RPO₃H* + H*", "rev-vdW-DF2": -2.32, "r²SCAN+rVV10": -2.63, "optB88-vdW": -2.52, "BEEF-vdW": -1.73}, {"member": "R–SH → RS* + H*", "note": "Protons moved as it relaxed. In each cell the molecules have given none to the face, where by the equation they give 1. The values are of the relaxed structure.", "rev-vdW-DF2": -0.93, "r²SCAN+rVV10": -1.02, "optB88-vdW": -1.08, "BEEF-vdW": -0.68}], "agreement": {"margin": 0.1, "all methods": {"on_each_member's_sign": {"agree": 3, "disagree": 0}, "on_each_pair's_order": {"agree": 3, "disagree": 0}}, "r²SCAN+rVV10 against rev-vdW-DF2": {"on_each_member's_sign": {"agree": 3, "disagree": 0}, "on_each_pair's_order": {"agree": 3, "disagree": 0}, "mean_difference": -0.207, "mean_absolute_difference_as_percent_of_the_mean_size": 13.4, "mean_absolute_difference_in_changes_between_members_as_percent_of_their_mean_size": 15.8}, "optB88-vdW against rev-vdW-DF2": {"on_each_member's_sign": {"agree": 3, "disagree": 0}, "on_each_pair's_order": {"agree": 3, "disagree": 0}, "mean_difference": -0.183, "mean_absolute_difference_as_percent_of_the_mean_size": 11.9, "mean_absolute_difference_in_changes_between_members_as_percent_of_their_mean_size": 3.6}, "BEEF-vdW against rev-vdW-DF2": {"on_each_member's_sign": {"agree": 3, "disagree": 0}, "on_each_pair's_order": {"agree": 3, "disagree": 0}, "mean_difference": 0.417, "mean_absolute_difference_as_percent_of_the_mean_size": 27.0, "mean_absolute_difference_in_changes_between_members_as_percent_of_their_mean_size": 24.5}}}, {"quantity": "the change of work function, in eV", "methods_and_checks": ["Plane-wave PAW DFT in VASP 6.6.1, at 0 K with no vibrations. rev-vdW-DF2 relaxed the structures, and r²SCAN+rVV10, optB88-vdW and BEEF-vdW are single points on those. These calculations missed our marks against measured monolayers, as their changes of work function are off by 69 to 87%, mostly too negative, and their energies are unchecked. A second, harder search of 55 random layers found a packing over 0.1 eV lower for 3 of them, by up to 0.3 eV (16%). It moved their changes of work function, which depend strongly on the packing, by about 0.14 eV (12%) on average, and by up to 1.6 eV."], "members": [{"member": "R–COOH → RCOO* + H*", "rev-vdW-DF2": -1.56, "r²SCAN+rVV10": -1.56, "optB88-vdW": -1.55, "BEEF-vdW": -1.48}, {"member": "R–PO(OH)₂ → RPO₃H* + H*", "rev-vdW-DF2": -1.6, "r²SCAN+rVV10": -1.59, "optB88-vdW": -1.6, "BEEF-vdW": -1.52}, {"member": "R–SH → RS* + H*", "note": "Protons moved as it relaxed. In each cell the molecules have given none to the face, where by the equation they give 1. The values are of the relaxed structure.", "rev-vdW-DF2": -1.32, "r²SCAN+rVV10": -1.35, "optB88-vdW": -1.33, "BEEF-vdW": -1.3}], "agreement": {"margin": 0.3, "all methods": {"on_each_member's_sign": {"agree": 3, "disagree": 0}, "on_each_pair's_order": {"agree": 0, "disagree": 0, "too_close_to_tell": 3}}, "r²SCAN+rVV10 against rev-vdW-DF2": {"on_each_member's_sign": {"agree": 3, "disagree": 0}, "on_each_pair's_order": {"agree": 0, "disagree": 0, "too_close_to_tell": 3}, "mean_difference": -0.00667, "mean_absolute_difference_as_percent_of_the_mean_size": 0.9, "mean_absolute_difference_in_changes_between_members_as_percent_of_their_mean_size": null}, "optB88-vdW against rev-vdW-DF2": {"on_each_member's_sign": {"agree": 3, "disagree": 0}, "on_each_pair's_order": {"agree": 0, "disagree": 0, "too_close_to_tell": 3}, "mean_difference": 0.0, "mean_absolute_difference_as_percent_of_the_mean_size": 0.4, "mean_absolute_difference_in_changes_between_members_as_percent_of_their_mean_size": null}, "BEEF-vdW against rev-vdW-DF2": {"on_each_member's_sign": {"agree": 3, "disagree": 0}, "on_each_pair's_order": {"agree": 0, "disagree": 0, "too_close_to_tell": 3}, "mean_difference": 0.06, "mean_absolute_difference_as_percent_of_the_mean_size": 4.0, "mean_absolute_difference_in_changes_between_members_as_percent_of_their_mean_size": null}}}]}